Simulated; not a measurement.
{"formula": "Ba3LaScS6", "space_group": "R-3c", "property": "infrared spectrum", "method": {"name": "r²SCAN+rVV10, from the harmonic vibrations at Γ and the Born charges, with the response to a field in r²SCAN", "program": "dft", "known_error": "In our tests of r²SCAN on 200 measured infrared and Raman lines of 41 crystals, half of the frequencies were within 1.6% and nine in ten within 7%, soft ones worst, but no intensity was compared with a measurement."}, "notes": ["By symmetry, the optical modes are 4A1g + 10Eg, seen in Raman spectra alone; 6A2u + 11Eu, seen in infrared spectra alone; and 5A1u + 6A2g, seen in neither.", "Only a few kinds of bond are examined in naming a mode's motion, so it may also stretch others.", "The lines are at their harmonic, transverse frequencies. Stability away from Γ wasn't calculated. Intensities are areas, averaged over directions and for a mole of the formula as it's written. A relative one has the largest as 100, and is null where symmetry forbids the line. Brackets give the direction of the field that is absorbed. Only the main shares of the kinetic energy are given.", "The remaining notes are on the crystal's structure and ground state.", "The gap in r²SCAN+rVV10 is typically 20 to 30% too narrow, by our tests."], "values": {"infrared_active_lines": 17, "strongest_line_cm-1": 175, "its_intensity_km_per_mol": 1732, "total_intensity_km_per_mol": 5446, "highest_polar_longitudinal_frequency_cm-1": 336, "lines": [{"frequency_cm-1": 61, "symmetry": "Eg", "relative_intensity": null, "raman_active": true, "kinetic_energy": "La 50%, Ba 35%, S 16%"}, {"frequency_cm-1": 75, "symmetry": "A1g", "relative_intensity": null, "raman_active": true, "kinetic_energy": "Ba 95%"}, {"frequency_cm-1": 75, "symmetry": "A2g", "relative_intensity": null, "raman_active": false, "kinetic_energy": "Ba 97%"}, {"frequency_cm-1": 77, "symmetry": "Eu (⊥ c)", "relative_intensity": 0, "raman_active": false, "kinetic_energy": "Ba 98%"}, {"frequency_cm-1": 80, "symmetry": "Eg", "relative_intensity": null, "raman_active": true, "kinetic_energy": "Ba 98%"}, {"frequency_cm-1": 81, "symmetry": "A2u (∥ c)", "relative_intensity": 0, "raman_active": false, "kinetic_energy": "Ba 94%"}, {"frequency_cm-1": 90, "symmetry": "Eg", "relative_intensity": null, "raman_active": true, "kinetic_energy": "Ba 89%"}, {"frequency_cm-1": 91, "symmetry": "Eu (⊥ c)", "relative_intensity": 0, "raman_active": false, "kinetic_energy": "Ba 81%"}, {"frequency_cm-1": 94, "symmetry": "A2g", "relative_intensity": null, "raman_active": false, "kinetic_energy": "Ba 76%, La 20%"}, {"frequency_cm-1": 95, "symmetry": "A1u", "relative_intensity": null, "raman_active": false, "kinetic_energy": "Ba 95%"}, {"frequency_cm-1": 98, "symmetry": "A2u (∥ c)", "relative_intensity": 0, "raman_active": false, "kinetic_energy": "La 43%, Ba 43%"}, {"frequency_cm-1": 102, "symmetry": "Eu (⊥ c)", "relative_intensity": 6, "raman_active": false, "kinetic_energy": "La 64%, Ba 26%"}, {"frequency_cm-1": 116, "symmetry": "Eg", "relative_intensity": null, "raman_active": true, "kinetic_energy": "Ba 75%, La 15%"}, {"frequency_cm-1": 128, "symmetry": "A2g", "relative_intensity": null, "raman_active": false, "kinetic_energy": "S 82%"}, {"frequency_cm-1": 130, "symmetry": "Eu (⊥ c)", "relative_intensity": 0, "raman_active": false, "kinetic_energy": "S 69%, Sc 20%"}, {"frequency_cm-1": 131, "symmetry": "A2u (∥ c)", "relative_intensity": 1, "raman_active": false, "kinetic_energy": "S 95%"}, {"frequency_cm-1": 137, "symmetry": "Eu (⊥ c)", "relative_intensity": 63, "raman_active": false, "kinetic_energy": "S 58%, Ba 24%"}, {"frequency_cm-1": 142, "symmetry": "A2g", "relative_intensity": null, "raman_active": false, "kinetic_energy": "La 47%, S 33%, Ba 20%"}, {"frequency_cm-1": 142, "symmetry": "A1g", "relative_intensity": null, "raman_active": true, "kinetic_energy": "S 96%"}, {"frequency_cm-1": 149, "symmetry": "A1u", "relative_intensity": null, "raman_active": false, "kinetic_energy": "S 98%"}, {"frequency_cm-1": 165, "symmetry": "Eg", "relative_intensity": null, "raman_active": true, "kinetic_energy": "S 97%"}, {"frequency_cm-1": 175, "symmetry": "A2u (∥ c)", "relative_intensity": 100, "raman_active": false, "kinetic_energy": "S 66%, La 27%"}, {"frequency_cm-1": 181, "symmetry": "A1u", "relative_intensity": null, "raman_active": false, "kinetic_energy": "S 67%, Sc 29%"}, {"frequency_cm-1": 183, "symmetry": "Eg", "relative_intensity": null, "raman_active": true, "kinetic_energy": "S 86%"}, {"frequency_cm-1": 194, "symmetry": "Eu (⊥ c)", "relative_intensity": 2, "raman_active": false, "kinetic_energy": "S 67%, Sc 30%"}, {"frequency_cm-1": 196, "symmetry": "Eu (⊥ c)", "relative_intensity": 0, "raman_active": false, "kinetic_energy": "S 68%, Sc 30%"}, {"frequency_cm-1": 204, "symmetry": "Eg", "relative_intensity": null, "raman_active": true, "kinetic_energy": "S 98%"}, {"frequency_cm-1": 215, "symmetry": "Eu (⊥ c)", "relative_intensity": 0, "raman_active": false, "kinetic_energy": "S 97%"}, {"frequency_cm-1": 222, "symmetry": "Eg", "relative_intensity": null, "raman_active": true, "kinetic_energy": "S 96%"}, {"frequency_cm-1": 232, "symmetry": "A2u (∥ c)", "relative_intensity": 17, "raman_active": false, "kinetic_energy": "S 73%, Sc 26%"}, {"frequency_cm-1": 234, "symmetry": "Eu (⊥ c)", "relative_intensity": 17, "raman_active": false, "kinetic_energy": "S 89%"}, {"frequency_cm-1": 237, "symmetry": "A2g", "relative_intensity": null, "raman_active": false, "kinetic_energy": "S 82%, La 17%"}, {"frequency_cm-1": 242, "symmetry": "Eg", "relative_intensity": null, "raman_active": true, "kinetic_energy": "S 98%"}, {"frequency_cm-1": 253, "symmetry": "Eu (⊥ c)", "relative_intensity": 58, "raman_active": false, "kinetic_energy": "S 51%, Sc 46%", "motion": "stretches Sc–S"}, {"frequency_cm-1": 261, "symmetry": "Eg", "relative_intensity": null, "raman_active": true, "kinetic_energy": "S 96%"}, {"frequency_cm-1": 271, "symmetry": "A1g", "relative_intensity": null, "raman_active": true, "kinetic_energy": "S 100%"}, {"frequency_cm-1": 280, "symmetry": "A2u (∥ c)", "relative_intensity": 16, "raman_active": false, "kinetic_energy": "Sc 58%, S 31%", "motion": "stretches Sc–S"}, {"frequency_cm-1": 283, "symmetry": "Eu (⊥ c)", "relative_intensity": 32, "raman_active": false, "kinetic_energy": "S 64%, Sc 33%", "motion": "stretches Sc–S"}, {"frequency_cm-1": 288, "symmetry": "A1u", "relative_intensity": null, "raman_active": false, "kinetic_energy": "Sc 67%, S 32%", "motion": "stretches Sc–S"}, {"frequency_cm-1": 291, "symmetry": "A1u", "relative_intensity": null, "raman_active": false, "kinetic_energy": "S 99%"}, {"frequency_cm-1": 297, "symmetry": "A2g", "relative_intensity": null, "raman_active": false, "kinetic_energy": "S 99%", "motion": "stretches Sc–S"}, {"frequency_cm-1": 310, "symmetry": "A1g", "relative_intensity": null, "raman_active": true, "kinetic_energy": "S 100%"}]}, "structure": {"cell": {"a": 12.09, "c": 14.207}, "sites": [["Ba", "18e", 0.3749, 0, 0.25], ["La", "6a", 0, 0, 0.25], ["Sc", "6b", 0, 0, 0], ["S", "36f", 0.0241, 0.1827, 0.3899]], "relaxed_in": "r²SCAN+rVV10", "starting_structure": "a guess, made by putting other elements into another crystal's structure, and relaxing or resizing it with learned potentials"}, "ground_state": {"method": "r²SCAN+rVV10", "program": "dft", "energy_above_hull_meV_per_atom": 0, "magnetic_order": "none"}, "notes_on_the_results": {"notes": ["The Born charges, as means over directions and each element's atoms, are 2.74 for Ba, 3.73 for La, 3.56 for Sc and −2.58 for S. A line's dipole needn't follow from the mean Born charges, since their principal values run from 2.59 to 5.99 for La and from −3.01 to −1.93 for S."]}, "run_times": {"this_property": ["r²SCAN+rVV10 finite-difference Γ-point phonons with their ground state (22 atoms, 32 k-points): 2.8 min on 16 vCPUs (Intel Xeon).", "r²SCAN DFPT permittivity and Born charges with their ground state (22 atoms, 32 k-points, further k-points of its own for the field's response): 24 s on 16 vCPUs (AMD EPYC).", "Together these used 51 vCPU-minutes."]}}